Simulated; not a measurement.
{"formula": "Sr6IrZn2", "space_group": "P2_1/c", "property": "Bader charges", "method": {"name": "r²SCAN, with Bader's analysis of the density", "program": "our DFT code", "known_error": "In our tests on over 100 crystals, our DFT code's and VASP's mean charges of an element differed by 0.01 e in the median, and by about 0.3 e at most, in perchlorates, where our DFT code's match a calculation with all the electrons."}, "notes": ["A Bader charge is not an oxidation state: in a salt it's usually smaller, and in an alloy it also counts how the atoms share the space.", "Our own script averages the atoms' charges, and gives any maximum of the density on a bond between two like atoms of a non-metal or metalloid to those atoms.", "The values leave out spin–orbit coupling."], "caution": "Some of these results are doubtful; see the notes after them.", "structure": {"cell": {"a": 7.42, "b": 8.487, "c": 13.434, "beta": 123.74}, "sites": [["Sr", "4e", 0.1106, 0.034, 0.2431], ["Sr", "4e", 0.2178, 0.6936, 0.0614], ["Sr", "4e", 0.389, 0.1665, 0.0629], ["Ir", "2a", 0, 0, 0], ["Zn", "4e", 0.2954, 0.1137, 0.7431]], "relaxed_in": "r²SCAN", "starting_structure": "a guess, made by putting other elements into a known structure and scaling its cell"}, "values": {"mean_charges_e": null}, "ground_state": {"method": "r²SCAN", "program": "our DFT code", "energy_above_hull_meV_per_atom": 66, "magnetic_order": "ferromagnetic"}, "notes_on_the_results": {"notes": ["A run for this analysis departs from the ground state's: a moment differs by 0.33 μB. So one of the two isn't converged, or they are in different states. For that reason its figures, which follow, don't count as the crystal's values.", "Bader charges, in e, as each element's mean: Sr +1.06, Ir −2.51 and Zn −1.93.", "The atoms' regions have mean volumes, in Å³, of: Sr 30.2, Ir 48.9 and Zn 60.8.", "The remaining notes are on the crystal's structure and ground state.", "DFT often gives a metal weak moments that the real one lacks, so this one's may not be real."]}, "run_times": {"this_property": ["Our DFT code, r²SCAN single point with Bader charges, 2 runs (18 atoms, 140 k-points, spin-polarised): 4.6 to 5.0 min each on 16 vCPUs (Intel Xeon)."]}}